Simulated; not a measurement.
{"what": "One Ar atom of 25 eV hits a monolayer of WSe₂, along the normal, as an ion from a plasma would", "aimed_at": "point 1 of an evenly scattered sequence", "series": "Other records change one of the energy, the projectile, the angle, the aim and the surface.", "method": "Born–Oppenheimer dynamics on r²SCAN forces from plane-wave PAW DFT in VASP, at a cutoff of 400 eV, with the PAW files Se_GW, W_sv_GW and Ar_GW, the Γ point, Gaussian smearing of 0.08 eV and no dipole correction. Our script moved the atoms by velocity Verlet, with a varying time step. The slab was relaxed in r²SCAN, to forces of 0.03 eV/Å, and starts at rest, with no thermal or zero-point motion. The Ar arrives as a neutral atom with 25 eV far from the surface, and stands for an ion that has been neutralised on its way in. Atoms over 6.8 Å to the side of the first contact have a weak friction, which takes up what would have spread sideways, unless the projectile has touched them or they're off their sites. Spin-polarised states are tried as atoms come loose. They're also tried every 70 steps while a bond is broken. If a trial's state is lower, and the atom or group that gains the moment is loose, that gets the difference back as motion, having been pulled back by too high a state. Otherwise the difference is lost. Whatever comes clear of the slab is taken out of the cell, and its energy is corrected for the rest of its way by calculating it and the slab apart. The run ends 60 fs after the last atom had 1 eV or was on its way out, or at a limit of time or steps. It goes on for up to 510 fs after the hardest collision while a halogen, or a projectile heavier than He, is driven in and most of the energy is potential, since it may then rebound. If a bond has changed, or the slab has gained or lost an atom, it's then relaxed with its back held, which is a sudden quench.", "surface": "The sheet has the bulk crystal's lattice, and hangs free. For this impact it was repeated sideways, to 1.94 times the area. The cell is W₃₁Se₆₂, over 292 Å², and 3.3 Å thick.", "known_errors": "This is one trajectory, and no yield or mean. The first collision changes smoothly with the aim and the energy, but what leaves and what damage stays can change wholly with a shift of a few tenths of an Å, as a real surface's vibrations would bring. The surface is undamaged, where one under a plasma is soon disordered. The electrons stay in their ground state, so an ion's neutralisation energy and any heating of the electrons are left out. The usual cells' sizes and frictions were tested with the learned potential NEP89 and a ZBL repulsion, on 780 impacts of Ar at 25 to 75 eV on 13 surfaces, against cells of about 800 to 1,500 atoms, which for the amorphous ones were wider but no deeper. The projectile's fate was the same in 97%, and the energy that it kept differed by a mean 0.4% of the impact's. Where either cell lost an atom off its top, both lost as many in about 70%. The counts of broken bonds differed by 28% of their mean. The sheet has no substrate, which would stiffen it, and could catch or send back what passes through. This sort of impact hasn't been checked against measurements.", "depths": "Depths count down from the host's top, which is the highest atom of its own elements in the slab at rest, outside any loose molecule, and are negative above that. Bonds are judged by distance.", "first_atoms_near_the_line_of_flight_in_r²SCAN": [{"atom": "Se", "depth_Å": 0.0, "off_the_line_by_Å": 0.51, "bonded_to": "3 W", "its_shortest_bond_Å": 2.53, "Bader_charge_e": -0.57}, {"atom": "W", "depth_Å": 1.67, "off_the_line_by_Å": 1.48, "bonded_to": "6 Se", "its_shortest_bond_Å": 2.53, "Bader_charge_e": 1.14}, {"atom": "W", "depth_Å": 1.67, "off_the_line_by_Å": 1.98, "bonded_to": "6 Se", "its_shortest_bond_Å": 2.53, "Bader_charge_e": 1.14}, {"atom": "Se", "depth_Å": 3.33, "off_the_line_by_Å": 0.51, "bonded_to": "3 W", "its_shortest_bond_Å": 2.53, "Bader_charge_e": -0.57}], "outcome_in_r²SCAN": "The Ar is reflected, and keeps 6.98 eV (27.9% of its energy). Nothing else leaves within 373 fs. No bond is left broken or new.", "the_trajectory_in_r²SCAN": {"fs": 373, "steps": 102, "the_projectile's_greatest_depth_Å": -1.21, "its_closest_approaches_Å": {"Se": 1.6, "W": 3.13}, "falls_to_a_lower_electronic_state": ["0.15 eV at 195 fs"], "what_came_clear": [{"what": "Ar", "through": "the top", "clear_after_fs": 105, "kinetic_energy_far_away_eV": 6.98, "degrees_from_the_normal": 31, "turned_by_degrees": 149, "cost_of_the_rest_of_its_way_when_taken_out_eV": 0.01}], "greatest_kinetic_energy_of_one_of_the_slab's_atoms_eV": {"Se": {"in_the_trajectory": 11.7, "from_a_head-on_collision_of_two_free_atoms": 22.31}, "W": {"in_the_trajectory": 5.67, "from_a_head-on_collision_of_two_free_atoms": 14.66}}, "where_the_energy_is_at_the_end_eV": {"the_motion_of_all_that_left": 6.98, "the_motion_of_all_that_stayed": 4.94, "potential_energy": 11.91, "taken_up_by_friction": 1.08, "lost_in_changes_of_electronic_state": 0.2, "lost_by_the_total's_error": -0.1}, "some_steps": {"columns": ["fs", "the projectile's depth, Å", "its kinetic energy, eV", "its nearest atom, Å", "the slab's kinetic energy, eV", "the potential energy, eV"], "rows": [[1.2, -3.82, 25.01, "Se 3.85", 0.0, -0.01], [7.1, -3.17, 24.92, "Se 3.21", 0.0, 0.08], [13.0, -2.52, 24.06, "Se 2.58", 0.0, 0.95], [19.3, -1.88, 19.13, "Se 1.97", 0.18, 5.7], [27.1, -1.3, 4.55, "Se 1.60", 4.74, 15.85], [28.8, -1.25, 3.28, "Se 1.64", 7.03, 14.78], [42.4, -1.35, 5.87, "Se 2.46", 8.04, 11.21], [54.7, -1.72, 5.72, "Se 2.37", 7.52, 11.87], [66.8, -2.23, 6.43, "Se 2.67", 11.07, 7.6], [78.3, -2.78, 6.88, "Se 3.14", 11.38, 6.86], [89.5, -3.34, 6.98, "Se 3.63", 10.01, 8.13], [100.7, -3.9, 6.99, "Se 4.13", 8.13, 10.0], [140.8, null, null, null, 4.06, 14.06], [354.9, null, null, null, 4.84, 12.13]]}}, "the_hardest_collision": {"about": "The step with the greatest force on the projectile, before anything had left. Its potential energy counts from the slab at rest and the projectile far away, and is a single point in each method on r²SCAN's structures.", "fs": 27.1, "depth_Å": -1.3, "nearest_atom": "Se", "distance_Å": 1.6, "r²SCAN_force_eV_per_Å": 43.3, "the_projectile's_kinetic_energy_eV": 4.55, "potential_energy_eV": {"r²SCAN": 15.85, "r²SCAN+rVV10": 15.68, "PBEsol": 15.14, "RPBE": 16.31}, "the_methods'_spread": "1.17 eV, which is 5% of the impact's energy"}, "starting_structure": {"about": "36 atoms at and beneath the first contact, relaxed in r²SCAN. All places are in Cartesian Å, with x and y from the aim, and z from the host's top. The line of flight crosses x = y = 0 at z = 2.00.", "cell": [[11.55, -14.289, 0.0], [6.6, 17.147, 0.0], [0.0, 0.0, 17.3]], "r²SCAN_gap_on_these_k-points_eV": 2.23, "atoms": ["Se -0.51 -0.01 0.00", "Se 2.79 -0.01 0.00", "Se 1.14 2.85 0.00", "Se 1.14 -2.87 0.00", "Se -2.16 2.85 0.00", "Se -2.16 -2.87 0.00", "Se -3.81 -0.01 0.00", "Se 4.44 2.85 0.00", "Se 4.44 -2.87 0.00", "Se -0.51 5.70 0.00", "Se -0.51 -5.73 0.00", "Se 6.09 -0.01 0.00", "Se -5.46 2.85 0.00", "Se -5.46 -2.87 0.00", "Se 2.79 5.70 0.00", "W 1.14 0.94 -1.67", "W -0.51 -1.92 -1.67", "W -2.16 0.94 -1.67", "W 2.79 -1.92 -1.67", "W -0.51 3.80 -1.67", "W -3.81 -1.92 -1.67", "W 4.44 0.94 -1.67", "W 2.79 3.80 -1.67", "W 1.14 -4.78 -1.67", "W -2.16 -4.78 -1.67", "W -3.81 3.80 -1.67", "W -5.46 0.94 -1.67", "Se -0.51 -0.01 -3.33", "Se 2.79 -0.01 -3.33", "Se 1.14 2.85 -3.33", "Se 1.14 -2.87 -3.33", "Se -2.16 2.85 -3.33", "Se -2.16 -2.87 -3.33", "Se -3.81 -0.01 -3.33", "Se 4.44 2.84 -3.33", "Se 4.44 -2.87 -3.33"]}, "run_times": ["r²SCAN relaxation in VASP (93 atoms): 1,131 s on 32 vCPUs (AMD EPYC).", "single points of a free atom or molecule in VASP, in several spin states (r²SCAN) (1 atoms): 32 s on 16 vCPUs (AMD EPYC).", "a leg of a r²SCAN trajectory in VASP, 2 runs (94 atoms): 3,042 to 7,263 s each on 32 vCPUs (Intel Xeon).", "single points in VASP (r²SCAN, r²SCAN+rVV10, PBEsol, RPBE), 2 runs (93 to 94 atoms): 369 to 433 s each on 32 vCPUs (AMD EPYC, Intel Xeon).", "single points of a free atom or molecule in VASP, in several spin states (r²SCAN, r²SCAN+rVV10, PBEsol, RPBE) (1 atoms): 54 s on 16 vCPUs (AMD EPYC).", "r²SCAN relaxation in VASP, after an impact (93 atoms): 3,230 s on 32 vCPUs (AMD EPYC).", "r²SCAN single point in VASP, with Bader's charges by critic2 (93 atoms): 375 s on 32 vCPUs (Intel Xeon)."]}